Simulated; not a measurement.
{"material": "I-42d AgInSe₂(110) on F-43m BAs(110)", "family": "junctions of semiconductors and insulators", "design": {"substrate": "BAs", "film": "AgInSe2", "fit": 1}, "method": "One abrupt interface between two stoichiometric slabs in vacuum, at 0 K, with the film strained to the substrate. Indices are on the axes of each space group's standard setting. Each crystal was relaxed beforehand in r²SCAN+rVV10 in VASP. The learned potential PET-MAD ranked its faces and endings, and with D3 chose the arrangement, and but for magnetic metals and some other magnets set the film's thinning and inner displacements and each slab's far face, which DFT holds as they are. r²SCAN+rVV10 in our DFT code (PAW, 480 eV, dipole correction) relaxed up to 6 Å on each side of the interface, and the same atoms of each slab alone, for up to three pairs of endings. The values are those of the pair with the highest work of separation less the cost of its two cuts, which is the potential's less what the bare slabs gain in DFT. Band edges are those of the unstrained bulk crystals in HSE06, plus any spin–orbit shift from r²SCAN in VASP, lined up by the atoms' potentials in each slab's middle, and followed to the interface along any field there.", "check_against_measurements": {"summary": "The valence offsets were compared with published measurements on 103 pairs, whatever face was measured, and the conduction offsets on 40, many of them derived from measured gaps. They were 0.91 and 0.93 eV off (root mean square). Half of the valence offsets were within 0.38 eV, but 19 missed by over 1 eV, and the worst by 3.9 eV. Sorted afterwards, those with a face that is said to be made neutral by a partly filled plane, or with a warning of a field, did no better than predicting no change, and those with a gap of over 6 eV were about 1.2 eV off. The work and the dipole are unchecked. About a fifth of the library was added after this comparison: most of its magnets, ordered alloys and semimetals, every crystal of over 24 atoms, and those with Pr, Nd or a noble gas.", "properties": {"valence offset": {"bar": "missed, with a mean error in a change of 0.92 eV, against a bar of 0.35 and 1.76 for predicting no change", "least_change_taken_as_resolved": "0.95 eV"}, "conduction offset": {"bar": "missed, with a mean error in a change of 0.70 eV, against a bar of 0.35 and 1.42 for predicting no change", "least_change_taken_as_resolved": "0.95 eV"}}}, "known_limit": "Our DFT code often warns that a k-mesh, which is shifted off Γ, lacks the crystal's symmetry. For 107 bulk crystals with that warning, the HSE06 gaps were within 0.1 eV of VASP's. Its effect on the slabs is untested.", "warnings": ["Nothing tests how far the two crystals would react in time, or whether this interface could be grown. Other faces, endings or oxygen contents can give very different values."], "caution": "Some of these results are doubtful; see the notes after them.", "substrate": {"formula": "BAs", "space_group": "F-43m", "lattice_lengths_A": [4.78, 4.78, 4.78], "face": "(110)", "cells_in_the_ending": 1, "outer_planes_before_relaxing": "BAs, BAs at 1.7 Å", "on_the_relaxed_bare_face": "each element's outermost atom lies at a depth of 0.0 Å for As and 0.5 Å for B", "hse06_gap_eV": 1.75, "r2scan_rvv10_gap_without_spin_orbit_coupling_eV": 1.34, "spin_orbit_coupling_included": true, "bare_ionisation_energy_eV": 5.45, "bare_electron_affinity_eV": 3.69}, "film": {"formula": "AgInSe2", "space_group": "I-42d", "lattice_lengths_A": [6.128, 6.128, 11.779], "face": "(110)", "cells_in_the_ending": 1, "outer_planes_before_relaxing": "AgInSe₂, AgInSe₂ at 2.2 Å", "on_the_relaxed_bare_face": "each element's outermost atom lies at a depth of 0.0 Å for Se, 1.1 Å for In and 1.3 Å for Ag", "note": "The lattice lengths are the unstrained crystal's, and the bare levels the strained film's.", "hse06_gap_eV": 0.88, "r2scan_rvv10_gap_without_spin_orbit_coupling_eV": 0.36, "spin_orbit_coupling_included": true, "bare_ionisation_energy_eV": 5.91, "bare_electron_affinity_eV": 5.03}, "fit": "2 cells of AgInSe₂(110) on 6 of BAs(110), with [1-10] along [1-1-1], in 97.0 Å² and 256 atoms; the film is strained by −0.6% and −4.5% in the plane and +2.4% along its normal", "values": {"valence_offset_eV": -0.56, "conduction_offset_eV": -1.43, "work_of_separation_J_per_m2": 0.87, "shortest_distance_across_A": 2.06, "interface_dipole_eV": -0.09, "alignment": "staggered (type II), with the lower conduction edge in AgInSe₂ and the higher valence edge in BAs"}, "standard_errors": {"valence_offset_eV": 0.2, "conduction_offset_eV": 0.2, "interface_dipole_eV": 0.2}, "definitions": {"valence_offset_eV": "The film's valence edge less the substrate's.", "conduction_offset_eV": "The film's conduction edge less the substrate's.", "work_of_separation_J_per_m2": "The energy to part the interface into two relaxed slabs, with the film still strained.", "shortest_distance_across_A": "The shortest distance between an atom of the substrate and one of the film.", "interface_dipole_eV": "How far joining raises the film's levels against the substrate's, from where a common vacuum level puts them.", "standard_errors": "Rough allowances for tied endings, a field in a slab, charge in r²SCAN's bands or a semimetal's gap on the k-mesh. They aren't statistical, and leave out the method's own error."}, "search": ["the learned potential PET-MAD, with D3's dispersion, relaxed 32 placings, and has a work of separation of 0.88 J/m² for this one", "BAs ends, before relaxing and in one cell of its face, in BAs, BAs at 1.7 Å", "AgInSe₂ ends, before relaxing and in one cell of its face, in AgInSe₂, AgInSe₂ at 2.2 Å"], "other_endings": [], "bonding": "shortest distance across 2.06 Å (Se–B, the film's atom first); contacts within 1.17 times their covalent radii and 0.7 Å of both atoms' shortest: Se–B 3.1 per nm² at 2.06–2.23 Å, Ag–B 1.0 per nm² at 2.24 Å, In–B 1.0 per nm² at 2.31 Å, Ag–As 1.0 per nm² at 2.58 Å, Se–As 1.0 per nm² at 2.60 Å, In–As 2.1 per nm² at 2.64–2.90 Å", "structure": {"cell_A": [[6.761, 4.78, 0.0], [-6.761, 9.561, 0.0], [0.0, 0.0, 60.48]], "symbols": "B As B As B As B As B As B As B As B As B As B As B As B As B As B As B As B As B As B As B As B As B As B As B As B As B As B As B As B As B As B As B As B As B As B As B As B As B As B As B As B As B As B As B As B As B As B As B As B As B As B As B As B As B As B As B As B As B As B As B As B As B As B As B As B As B As B As B As B As B As B As B As B As B As B As B As B As B As B As B As B As B As B As B As B As Se Ag In Se Se Ag In Se Se Ag In Se Se Ag In Se Se Ag In Se Se Ag In Se Se Ag In Se Se Ag In Se Se Ag In Se Se Ag In Se Se Ag In Se Se Ag In Se Se Ag In Se Se Ag In Se Se Ag In Se Se Ag In Se Se Ag In Se Se Ag In Se Se Ag In Se Se Ag In Se Se Ag In Se Se Ag In Se", "substrate_atoms": 168, "positions_from_the_learned_potential_A": [[-1.69, 6.9, 7.39], [-3.38, 5.9, 6.86], [-3.38, 9.56, 8.69], [-1.69, 8.39, 8.7], [-1.69, 7.16, 10.4], [-3.38, 5.97, 10.39], [-3.38, 4.78, 12.08], [-1.69, 8.37, 12.08], [-1.69, 7.17, 13.77], [-3.38, 5.98, 13.77], [-3.38, 4.78, 15.46], [-1.69, 8.37, 15.46], [-1.69, 7.17, 17.15], [-3.38, 5.98, 17.15], [-3.38, 9.56, 18.84], [-1.69, 8.37, 18.84], [-1.69, 7.17, 20.53], [-3.38, 5.98, 20.53], [-3.38, 4.78, 22.22], [-1.69, 8.37, 22.22], [-1.69, 7.17, 23.91], [-3.38, 5.98, 23.91], [-3.37, 4.78, 25.63], [-1.7, 8.36, 25.6], [-1.71, 7.19, 27.33], [-3.38, 5.95, 27.37], [3.44, 9.44, 29.09], [-1.67, 8.4, 29.08], [-1.69, 11.68, 7.39], [-3.38, 10.68, 6.86], [3.38, 4.78, 8.69], [5.07, 3.61, 8.7], [-1.69, 11.94, 10.4], [-3.38, 10.75, 10.39], [-3.38, 9.56, 12.08], [-1.69, 13.15, 12.08], [-1.69, 11.95, 13.77], [-3.38, 10.76, 13.77], [-3.38, 9.56, 15.46], [5.07, 3.59, 15.46], [-1.69, 11.95, 17.15], [-3.38, 10.76, 17.15], [3.38, 4.78, 18.84], [5.07, 3.59, 18.84], [-1.69, 11.95, 20.53], [-3.38, 10.76, 20.53], [-3.38, 9.56, 22.22], [5.07, 3.59, 22.22], [-1.69, 11.95, 23.91], [-3.38, 10.76, 23.91], [-3.39, 9.55, 25.58], [-1.7, 13.14, 25.58], [-1.69, 11.89, 27.23], [-3.41, 10.75, 27.27], [-3.39, 9.32, 28.69], [-1.69, 13.13, 28.81], [1.69, 2.12, 7.39], [-0.0, 1.12, 6.86], [-0.0, 4.78, 8.69], [1.69, 3.61, 8.7], [1.69, 2.38, 10.4], [0.0, 1.19, 10.39], [0.0, 0.0, 12.08], [1.69, 3.59, 12.08], [1.69, 2.39, 13.77], [0.0, 1.2, 13.77], [0.0, 0.0, 15.46], [1.69, 3.59, 15.46], [1.69, 2.39, 17.15], [0.0, 1.2, 17.15], [-0.0, 4.78, 18.84], [1.69, 3.59, 18.84], [1.69, 2.39, 20.53], [0.0, 1.2, 20.53], [0.0, 0.0, 22.22], [1.69, 3.59, 22.22], [1.69, 2.39, 23.91], [-0.0, 1.2, 23.91], [-0.0, 14.33, 25.62], [1.69, 3.59, 25.58], [1.67, 2.36, 27.25], [-0.01, 1.18, 27.33], [0.0, 14.27, 29.01], [1.69, 3.63, 28.87], [1.69, 6.9, 7.39], [-0.0, 5.9, 6.86], [-0.0, 9.56, 8.69], [1.69, 8.39, 8.7], [1.69, 7.16, 10.4], [0.0, 5.97, 10.39], [0.0, 4.78, 12.08], [1.69, 8.37, 12.08], [1.69, 7.17, 13.77], [0.0, 5.98, 13.77], [0.0, 4.78, 15.46], [1.69, 8.37, 15.46], [1.69, 7.17, 17.15], [0.0, 5.98, 17.15], [0.0, 9.56, 18.84], [1.69, 8.37, 18.84], [1.69, 7.17, 20.53], [0.0, 5.98, 20.53], [0.0, 4.78, 22.22], [1.69, 8.37, 22.22], [1.69, 7.17, 23.91], [-0.0, 5.98, 23.91], [-0.01, 4.78, 25.57], [1.7, 8.38, 25.57], [1.69, 7.16, 27.22], [-0.03, 6.03, 27.22], [-0.02, 4.66, 28.66], [1.64, 8.35, 28.88], [1.69, 11.68, 7.39], [-0.0, 10.68, 6.86], [-0.0, 14.34, 8.69], [-5.07, 8.39, 8.7], [1.69, 11.94, 10.4], [0.0, 10.75, 10.39], [0.0, 9.56, 12.08], [-5.07, 8.37, 12.08], [-5.07, 7.17, 13.77], [0.0, 10.76, 13.77], [0.0, 9.56, 15.46], [-5.07, 8.37, 15.46], [1.69, 11.95, 17.15], [-0.0, 10.76, 17.15], [-0.0, 14.34, 18.84], [-5.07, 8.37, 18.84], [-5.07, 7.17, 20.53], [-0.0, 10.76, 20.53], [0.0, 9.56, 22.22], [-5.07, 8.37, 22.22], [-5.07, 7.17, 23.91], [-0.0, 10.76, 23.91], [-0.0, 9.55, 25.58], [-5.07, 8.35, 25.6], [-5.06, 7.17, 27.29], [0.02, 10.76, 27.25], [-0.01, 9.59, 28.91], [-5.09, 8.28, 29.07], [5.07, 6.9, 7.39], [3.38, 5.9, 6.86], [3.38, 9.56, 8.69], [-1.69, 3.61, 8.7], [5.07, 7.16, 10.4], [3.38, 5.97, 10.39], [3.38, 4.78, 12.08], [-1.69, 3.59, 12.08], [-1.69, 2.39, 13.77], [3.38, 5.98, 13.77], [3.38, 4.78, 15.46], [-1.69, 3.59, 15.46], [5.07, 7.17, 17.15], [3.38, 5.98, 17.15], [3.38, 9.56, 18.84], [-1.69, 3.59, 18.84], [-1.69, 2.39, 20.53], [3.38, 5.98, 20.53], [3.38, 4.78, 22.22], [-1.69, 3.59, 22.22], [5.07, 7.17, 23.91], [3.38, 5.98, 23.91], [3.38, 4.78, 25.59], [-1.68, 3.58, 25.61], [-1.66, 2.42, 27.32], [3.4, 6.02, 27.27], [3.41, 4.69, 28.79], [-1.63, 3.5, 29.13], [0.28, 7.52, 53.62], [1.16, 9.55, 52.35], [4.86, 4.8, 52.47], [-3.04, 4.98, 53.06], [3.48, 6.23, 50.86], [-5.94, 9.13, 51.19], [-2.33, 11.02, 50.86], [0.24, 11.29, 50.72], [-3.1, 5.1, 48.7], [4.44, 5.23, 48.63], [1.09, 9.99, 48.65], [0.3, 7.52, 48.69], [0.25, 11.11, 46.48], [-2.36, 11.22, 46.45], [-5.7, 8.78, 46.45], [3.64, 6.33, 46.41], [0.26, 7.53, 44.26], [1.02, 10.03, 44.23], [4.44, 5.19, 44.23], [-3.13, 5.14, 44.2], [3.63, 6.33, 42.04], [-5.74, 8.83, 42.01], [-2.32, 11.17, 42.01], [0.26, 11.12, 41.98], [-3.12, 5.14, 39.83], [4.4, 5.25, 39.79], [1.06, 9.97, 39.79], [0.25, 7.53, 39.76], [0.25, 11.11, 37.61], [-2.36, 11.22, 37.57], [-5.7, 8.78, 37.57], [3.64, 6.33, 37.54], [0.2, 7.7, 35.5], [1.45, 10.02, 35.62], [4.53, 5.16, 35.41], [-2.82, 4.99, 35.16], [3.49, 6.36, 33.35], [-5.74, 8.74, 32.73], [-2.15, 11.02, 33.57], [0.42, 11.0, 33.3], [-3.41, 5.52, 30.97], [-1.42, 7.41, 31.45], [0.62, 10.91, 30.71], [1.13, 6.65, 30.55], [0.28, 0.35, 53.62], [1.16, 2.38, 52.35], [-1.9, 7.19, 52.47], [-3.04, 12.15, 53.06], [-3.28, 8.62, 50.86], [0.82, 6.74, 51.19], [-2.33, 3.85, 50.86], [0.24, 4.12, 50.72], [3.66, 2.71, 48.7], [-2.32, 7.62, 48.63], [1.09, 2.82, 48.65], [0.3, 0.35, 48.69], [0.25, 3.94, 46.48], [-2.36, 4.05, 46.45], [1.06, 6.39, 46.45], [-3.12, 8.72, 46.41], [0.26, 0.36, 44.26], [1.02, 2.86, 44.23], [-2.32, 7.58, 44.23], [3.63, 2.75, 44.2], [-3.13, 8.72, 42.04], [1.02, 6.44, 42.01], [-2.32, 4.0, 42.01], [0.26, 3.94, 41.98], [3.64, 2.75, 39.83], [-2.36, 7.64, 39.79], [1.06, 2.8, 39.79], [0.25, 0.36, 39.76], [0.25, 3.94, 37.61], [-2.36, 4.05, 37.57], [1.06, 6.39, 37.57], [-3.12, 8.72, 37.54], [0.33, 0.25, 35.27], [0.78, 2.85, 35.25], [-2.39, 7.49, 35.4], [3.47, 2.79, 35.45], [-3.06, 8.61, 33.18], [0.79, 6.77, 33.19], [-2.32, 3.91, 32.79], [0.26, 4.11, 33.01], [-2.85, 12.03, 31.34], [3.62, 5.49, 30.88], [1.35, 2.57, 31.22], [-0.29, 0.61, 30.95]], "relaxed_positions_A": [[-1.69, 6.9, 7.39], [-3.38, 5.9, 6.86], [-3.38, 9.56, 8.69], [-1.69, 8.39, 8.7], [-1.69, 7.16, 10.4], [-3.38, 5.97, 10.39], [-3.38, 4.78, 12.08], [-1.69, 8.37, 12.08], [-1.69, 7.17, 13.77], [-3.38, 5.98, 13.77], [-3.38, 4.78, 15.46], [-1.69, 8.37, 15.46], [-1.69, 7.17, 17.15], [-3.38, 5.98, 17.15], [-3.38, 9.56, 18.84], [-1.69, 8.37, 18.84], [-1.69, 7.17, 20.53], [-3.38, 5.98, 20.53], [-3.38, 4.78, 22.22], [-1.69, 8.37, 22.22], [-1.69, 7.17, 23.91], [-3.38, 5.98, 23.91], [-3.37, 4.79, 25.63], [-1.71, 8.36, 25.61], [-1.71, 7.18, 27.33], [-3.4, 5.95, 27.37], [3.4, 9.44, 29.12], [-1.68, 8.4, 29.09], [-1.69, 11.68, 7.39], [-3.38, 10.68, 6.86], [3.38, 4.78, 8.69], [5.07, 3.61, 8.7], [-1.69, 11.94, 10.4], [-3.38, 10.75, 10.39], [-3.38, 9.56, 12.08], [-1.69, 13.15, 12.08], [-1.69, 11.95, 13.77], [-3.38, 10.76, 13.77], [-3.38, 9.56, 15.46], [5.07, 3.59, 15.46], [-1.69, 11.95, 17.15], [-3.38, 10.76, 17.15], [3.38, 4.78, 18.84], [5.07, 3.59, 18.84], [-1.69, 11.95, 20.53], [-3.38, 10.76, 20.53], [-3.38, 9.56, 22.22], [5.07, 3.59, 22.22], [-1.69, 11.95, 23.91], [-3.38, 10.76, 23.91], [-3.39, 9.54, 25.58], [-1.69, 13.15, 25.59], [-1.69, 11.89, 27.21], [-3.4, 10.77, 27.27], [-3.4, 9.32, 28.68], [-1.62, 13.03, 28.9], [1.69, 2.12, 7.39], [-0.0, 1.12, 6.86], [-0.0, 4.78, 8.69], [1.69, 3.61, 8.7], [1.69, 2.38, 10.4], [0.0, 1.19, 10.39], [0.0, 0.0, 12.08], [1.69, 3.59, 12.08], [1.69, 2.39, 13.77], [0.0, 1.2, 13.77], [0.0, 0.0, 15.46], [1.69, 3.59, 15.46], [1.69, 2.39, 17.15], [0.0, 1.2, 17.15], [0.0, 4.78, 18.84], [1.69, 3.59, 18.84], [1.69, 2.39, 20.53], [0.0, 1.2, 20.53], [0.0, 0.0, 22.22], [1.69, 3.59, 22.22], [1.69, 2.39, 23.91], [0.0, 1.2, 23.91], [-0.0, 14.35, 25.62], [1.7, 3.6, 25.6], [1.67, 2.38, 27.25], [-0.01, 1.22, 27.33], [-0.01, 14.29, 28.95], [1.68, 3.62, 28.89], [1.69, 6.9, 7.39], [-0.0, 5.9, 6.86], [-0.0, 9.56, 8.69], [1.69, 8.39, 8.7], [1.69, 7.16, 10.4], [0.0, 5.97, 10.39], [0.0, 4.78, 12.08], [1.69, 8.37, 12.08], [1.69, 7.17, 13.77], [0.0, 5.98, 13.77], [0.0, 4.78, 15.46], [1.69, 8.37, 15.46], [1.69, 7.17, 17.15], [0.0, 5.98, 17.15], [0.0, 9.56, 18.84], [1.69, 8.37, 18.84], [1.69, 7.17, 20.53], [0.0, 5.98, 20.53], [0.0, 4.78, 22.22], [1.69, 8.37, 22.22], [1.69, 7.17, 23.91], [0.0, 5.98, 23.91], [-0.01, 4.78, 25.59], [1.71, 8.38, 25.57], [1.7, 7.16, 27.21], [-0.01, 6.02, 27.23], [0.1, 4.92, 28.92], [1.62, 8.34, 28.86], [1.69, 11.68, 7.39], [-0.0, 10.68, 6.86], [-0.0, 14.34, 8.69], [-5.07, 8.39, 8.7], [1.69, 11.94, 10.4], [0.0, 10.75, 10.39], [0.0, 9.56, 12.08], [-5.07, 8.37, 12.08], [-5.07, 7.17, 13.77], [0.0, 10.76, 13.77], [0.0, 9.56, 15.46], [-5.07, 8.37, 15.46], [1.69, 11.95, 17.15], [0.0, 10.76, 17.15], [0.0, 14.34, 18.84], [-5.07, 8.37, 18.84], [-5.07, 7.17, 20.53], [0.0, 10.76, 20.53], [0.0, 9.56, 22.22], [-5.07, 8.37, 22.22], [-5.07, 7.17, 23.91], [0.0, 10.76, 23.91], [0.0, 9.54, 25.58], [-5.07, 8.36, 25.6], [-5.07, 7.17, 27.28], [0.02, 10.74, 27.24], [-0.01, 9.57, 28.91], [-5.11, 8.31, 29.06], [5.07, 6.9, 7.39], [3.38, 5.9, 6.86], [3.38, 9.56, 8.69], [-1.69, 3.61, 8.7], [5.07, 7.16, 10.4], [3.38, 5.97, 10.39], [3.38, 4.78, 12.08], [-1.69, 3.59, 12.08], [-1.69, 2.39, 13.77], [3.38, 5.98, 13.77], [3.38, 4.78, 15.46], [-1.69, 3.59, 15.46], [5.07, 7.17, 17.15], [3.38, 5.98, 17.15], [3.38, 9.56, 18.84], [-1.69, 3.59, 18.84], [-1.69, 2.39, 20.53], [3.38, 5.98, 20.53], [3.38, 4.78, 22.22], [-1.69, 3.59, 22.22], [5.07, 7.17, 23.91], [3.38, 5.98, 23.91], [3.4, 4.79, 25.61], [-1.68, 3.59, 25.62], [-1.64, 2.48, 27.37], [3.44, 6.03, 27.33], [3.46, 4.6, 28.77], [-1.59, 3.6, 29.19], [0.18, 7.45, 53.61], [1.06, 9.49, 52.35], [4.76, 4.73, 52.47], [-3.14, 4.91, 53.05], [3.38, 6.17, 50.85], [-6.04, 9.07, 51.19], [-2.43, 10.95, 50.85], [0.14, 11.22, 50.71], [-3.2, 5.04, 48.7], [4.34, 5.16, 48.62], [0.99, 9.92, 48.64], [0.2, 7.46, 48.68], [0.15, 11.05, 46.48], [-2.46, 11.16, 46.44], [-5.8, 8.72, 46.44], [3.53, 6.27, 46.41], [0.16, 7.47, 44.26], [0.92, 9.96, 44.22], [4.34, 5.13, 44.22], [-3.23, 5.07, 44.19], [3.53, 6.27, 42.04], [-5.84, 8.77, 42.0], [-2.42, 11.11, 42.01], [0.15, 11.05, 41.97], [-3.22, 5.08, 39.82], [4.3, 5.18, 39.79], [0.96, 9.91, 39.79], [0.15, 7.46, 39.75], [0.15, 11.05, 37.6], [-2.46, 11.16, 37.57], [-5.8, 8.72, 37.57], [3.53, 6.27, 37.53], [0.11, 7.63, 35.48], [1.39, 9.95, 35.64], [4.4, 5.15, 35.35], [-2.9, 4.9, 35.14], [3.34, 6.37, 33.28], [-5.96, 8.57, 32.69], [-2.28, 10.92, 33.65], [0.29, 10.83, 33.29], [-3.56, 5.57, 30.96], [-1.52, 7.4, 31.46], [0.4, 11.02, 30.66], [0.91, 6.37, 30.41], [0.18, 0.28, 53.61], [1.06, 2.32, 52.35], [-2.0, 7.12, 52.47], [-3.14, 12.08, 53.05], [-3.38, 8.56, 50.85], [0.72, 6.68, 51.19], [-2.43, 3.78, 50.85], [0.14, 4.05, 50.71], [3.56, 2.65, 48.7], [-2.42, 7.55, 48.62], [0.99, 2.75, 48.64], [0.2, 0.29, 48.68], [0.15, 3.88, 46.48], [-2.46, 3.99, 46.44], [0.96, 6.33, 46.44], [-3.23, 8.66, 46.41], [0.16, 0.29, 44.26], [0.92, 2.79, 44.22], [-2.42, 7.52, 44.22], [3.53, 2.68, 44.19], [-3.23, 8.66, 42.04], [0.92, 6.38, 42.0], [-2.42, 3.94, 42.01], [0.15, 3.88, 41.97], [3.54, 2.68, 39.82], [-2.46, 7.57, 39.79], [0.96, 2.74, 39.79], [0.15, 0.29, 39.75], [0.15, 3.88, 37.6], [-2.46, 3.99, 37.57], [0.96, 6.33, 37.57], [-3.23, 8.66, 37.53], [0.21, 0.16, 35.25], [0.7, 2.73, 35.28], [-2.48, 7.4, 35.4], [3.36, 2.77, 35.49], [-3.21, 8.53, 33.21], [0.65, 6.58, 33.19], [-2.44, 3.91, 32.68], [0.12, 3.99, 33.06], [-3.0, 11.98, 31.48], [3.55, 5.39, 30.86], [1.25, 2.51, 31.24], [-0.38, 0.57, 30.92]], "largest_force_eV_per_A": 0.056}, "notes_on_the_results": {"warnings": ["In r²SCAN's narrower gaps the two crystals' bands overlap, so charge that passes between them may make the offsets too small.", "The joined cell has rearranged, moving an atom of Se in AgInSe₂ by 1.4 Å, and another search could end elsewhere."]}, "run_times": ["structure search with the learned potential PET-MAD and D3 (256 atoms): 793 s on 16 vCPUs (AMD EPYC).", "r²SCAN+rVV10 potentials and edges of a bulk crystal in our DFT code, 2 runs (2 to 8 atoms): 4 to 7 s each on 16 vCPUs (AMD EPYC).", "HSE06 band edges of a bulk crystal in our DFT code, 2 runs (2 to 8 atoms): 8 to 14 s each on 16 vCPUs (AMD EPYC, Intel Xeon).", "r²SCAN+rVV10 relaxation of a slab in our DFT code, 3 runs (88 to 256 atoms): 153 to 3,524 s each on 16 vCPUs (AMD EPYC, Intel Xeon).", "r²SCAN+rVV10 single point of a slab in our DFT code, 3 runs (88 to 256 atoms): 86 to 1,372 s each on 16 vCPUs (Intel Xeon)."]}